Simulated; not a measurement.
{"formula": "RaPb3O4", "space_group": "P-62c", "property": "band gap", "method": {"name": "HSE06, without phonons or spin–orbit coupling, but for the values that name the coupling", "program": "dft", "known_error": "In our tests on 150 semiconductors to which it gave 1 to 4 eV, HSE06 missed the measured gap by 0.3 eV on average, and was up to about 1 eV too narrow in ionic ones."}, "notes": ["The change that spin–orbit coupling makes to the gap is from HSE06 made self-consistent with it.", "In our tests on 16 gaps under 4 eV, HSE06 with the coupling was 0.2 eV narrower than measured on average, and it can be 1 eV narrower in an ionic crystal.", "The remaining notes are on the crystal's structure and ground state.", "Nearly all the compounds of Ra from which the hull is built are copies of like elements' compounds, so a missing competing phase is likelier than usual."], "values": {"band_gap_eV": 2.9, "gap_type": "direct", "valence_top_at": "Γ", "conduction_bottom_at": "Γ", "least_direct_gap_eV": 2.9, "band_gap_with_spin_orbit_eV": 2.82, "least_direct_gap_with_spin_orbit_eV": 2.82}, "structure": {"cell": {"a": 8.006, "c": 6.303}, "sites": [["Ra", "2c", "1/3", "2/3", 0.25], ["Pb", "6h", 0.3481, 0.1647, 0.25], ["O", "2d", "2/3", "1/3", 0.25], ["O", "6g", 0.3916, 0, 0]], "relaxed_in": "r²SCAN", "starting_structure": "a guess, made by putting other elements into another crystal's structure, with its cell estimated from like compounds, by learned potentials and a fit to DFT's volumes"}, "ground_state": {"method": "r²SCAN", "program": "dft", "energy_above_hull_meV_per_atom": 0, "band_gap_eV": 2.42, "band_gap_with_spin_orbit_eV": 2.35, "magnetic_order": "none"}, "run_times": {"this_property": ["HSE06 single point with band energies (16 atoms, 36 k-points, bands at 2 k-points): 54 s on 32 vCPUs (Intel Xeon).", "HSE06 single point (16 atoms, 12 k-points): 10 s on 16 vCPUs (AMD EPYC).", "HSE06+SOC single point (16 atoms, 12 k-points): 3.0 min on 32 vCPUs (Intel Xeon).", "Together these used 2.1 vCPU-hours."]}}